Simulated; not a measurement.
{"material": "Fm-3m NbN(100) on Fm-3m YN(100)", "family": "metals on semiconductors and insulators", "design": {"substrate": "YN", "film": "NbN", "fit": 1}, "method": "One abrupt interface between two stoichiometric slabs in vacuum, at 0 K, with the film strained to the substrate. Indices are on the axes of each space group's standard setting. Each crystal was relaxed beforehand in r²SCAN+rVV10 in VASP. The learned potential PET-MAD ranked its faces and endings, and with D3 chose the arrangement, and but for magnetic metals and some other magnets set the film's thinning and inner displacements and each slab's far face, which DFT holds as they are. r²SCAN+rVV10 in our DFT code (PAW, 480 eV, dipole correction) relaxed up to 6 Å on each side of the interface, and the same atoms of each slab alone, for up to three pairs of endings. The values are those of the pair with the highest work of separation less the cost of its two cuts, which is the potential's less what the bare slabs gain in DFT. Band edges are those of the unstrained bulk crystals in HSE06, plus any spin–orbit shift from r²SCAN in VASP, lined up by the atoms' potentials in each slab's middle, and followed to the interface along any field there.", "check_against_measurements": {"summary": "The barriers were compared with published measurements on 249 pairs, whatever face was measured and with a pair's two barriers related by its measured gap, and were 0.45 eV off for electrons and 0.53 for holes (root mean square), with the largest misses on wide gaps. Their differences between two substrates under one metal beat predicting none, though for electrons only narrowly without the gaps of over 5 eV, but those between two metals on one substrate didn't: they were 0.44 eV off against 0.38, though 70% of those measured at 0.2 eV or more had the right sign. The works were compared with those of 62 pairs, mostly from liquid drops on ceramics or glass and then raised by 28% (the median by which the solid metals' calculated surface energies exceed their liquids' measured surface tensions), and were 0.76 J/m² too high on average, most of all on nitrides, SiC and diamond, and their differences were worse than predicting none (1.04 against 0.54 J/m²). The dipole is unchecked. Where two metals' barriers were calculated to differ by 0.65 eV or more, the measured difference was typically a third of that, so a ranking of metals is the calculation's, and may not hold in real contacts. The 25 electron barriers that were calculated at 0.6 eV or less, with 1.5 eV or more for holes, were 0.5 eV too low on average. About a fifth of the library was added after this comparison: most of its magnets, ordered alloys and semimetals, every crystal of over 24 atoms, and those with Pr, Nd or a noble gas. Eleven electron barriers with those metals, seven of them Cr's, were then 0.77 eV off, or 0.43 without Cr on BN, which was 2.2 eV too low. Three more were stopped unfinished.", "properties": {"electron barrier": {"bar": "missed, with an error in a change of substrate of 0.63 eV, against a bar of 0.40 and 1.31 for predicting no change", "least_change_taken_as_resolved": "0.65 eV"}, "hole barrier": {"bar": "missed, with an error in a change of substrate of 0.80 eV, against a bar of 0.40 and 1.71 for predicting no change", "least_change_taken_as_resolved": "0.8 eV"}}, "failed": {"a barrier's change between two metals on one substrate": "an error of 0.44 eV, against a bar of 0.40 and 0.38 for predicting no change", "work of separation": "an error in a change of 1.04 J/m², against a bar of 0.45 and 0.54 for predicting no change"}}, "known_limit": "Against measurements of liquid metals on crystals with a gap, this method's works of separation did worse than predicting no change. They are those of ideal, clean faces, and can be many times the measured ones, above all on diamond, SiC and nitrides. Our DFT code often warns that a k-mesh, which is shifted off Γ, lacks the crystal's symmetry. For 107 bulk crystals with that warning, the HSE06 gaps were within 0.1 eV of VASP's. Its effect on the slabs is untested.", "warnings": ["Nothing tests how far the two crystals would react in time, or whether this interface could be grown. Other faces, endings or oxygen contents can give very different values."], "caution": "Some of these results are doubtful; see the notes after them.", "substrate": {"formula": "YN", "space_group": "Fm-3m", "lattice_lengths_A": [4.887, 4.887, 4.887], "face": "(100)", "cells_in_the_ending": 1, "outer_planes_before_relaxing": "YN, YN at 2.4 Å", "on_the_relaxed_bare_face": "each element's outermost atom lies at a depth of 0.0 Å for Y and 0.0 Å for N", "hse06_gap_eV": 1.06, "r2scan_rvv10_gap_without_spin_orbit_coupling_eV": 0.55, "spin_orbit_coupling_included": true, "bare_ionisation_energy_eV": 3.98, "bare_electron_affinity_eV": 2.92}, "film": {"formula": "NbN", "space_group": "Fm-3m", "lattice_lengths_A": [4.404, 4.404, 4.404], "face": "(100)", "cells_in_the_ending": 1, "outer_planes_before_relaxing": "NbN, NbN at 2.2 Å", "on_the_relaxed_bare_face": "each element's outermost atom lies at a depth of 0.0 Å for N and 0.4 Å for Nb", "note": "The lattice lengths are the unstrained crystal's, and the bare levels the strained film's.", "bare_work_function_eV": 3.29}, "fit": "5 cells of NbN(100) on 4 of YN(100), with [031] along [011], in 47.8 Å² and 140 atoms; the film is strained by −0.8% and −0.8% in the plane and +0.5% along its normal", "values": {"electron_barrier_eV": -0.24, "hole_barrier_eV": 1.31, "work_of_separation_J_per_m2": 1.16, "shortest_distance_across_A": 2.38, "interface_dipole_eV": 0.61}, "standard_errors": {"electron_barrier_eV": 0.24, "hole_barrier_eV": 0.24, "interface_dipole_eV": 0.24}, "definitions": {"electron_barrier_eV": "The substrate's conduction edge less the Fermi level.", "hole_barrier_eV": "The Fermi level less the substrate's valence edge.", "work_of_separation_J_per_m2": "The energy to part the interface into two relaxed slabs, with the film still strained.", "shortest_distance_across_A": "The shortest distance between an atom of the substrate and one of the film.", "interface_dipole_eV": "How far joining raises the film's levels against the substrate's, from where a common vacuum level puts them.", "standard_errors": "Rough allowances for tied endings, a field in a slab, charge in r²SCAN's bands or a semimetal's gap on the k-mesh. They aren't statistical, and leave out the method's own error."}, "search": ["the learned potential PET-MAD, with D3's dispersion, relaxed 32 placings, and has a work of separation of 1.13 J/m² for this one", "YN ends, before relaxing and in one cell of its face, in YN, YN at 2.4 Å", "NbN ends, before relaxing and in one cell of its face, in NbN, NbN at 2.2 Å"], "other_endings": [], "bonding": "shortest distance across 2.38 Å (N–Y, the film's atom first); contacts within 1.17 times their covalent radii and 0.7 Å of both atoms' shortest: N–Y 10.5 per nm² at 2.38–2.98 Å, Nb–N 2.1 per nm² at 2.75 Å, Nb–Y 10.5 per nm² at 2.98–3.19 Å", "structure": {"cell_A": [[6.911, 0.0, 0.0], [0.0, 6.911, 0.0], [0.0, 0.0, 50.4]], "symbols": "Y N Y N Y N Y N Y N Y N Y N Y N Y N Y N Y N Y N Y N Y N Y N Y N Y N Y N Y N Y N Y N Y N Y N Y N Y N Y N Y N Y N Y N Y N Y N Y N Y N Y N Y N Y N Y N Y N Y N Y N Nb N Nb N Nb N Nb N Nb N Nb N Nb N Nb N Nb N Nb N Nb N Nb N Nb N Nb N Nb N Nb N Nb N Nb N Nb N Nb N Nb N Nb N Nb N Nb N Nb N Nb N Nb N Nb N Nb N Nb N", "substrate_atoms": 80, "positions_from_the_learned_potential_A": [[1.73, 1.73, 7.33], [3.45, 3.45, 7.37], [0.0, 0.0, 9.71], [1.72, 1.73, 9.7], [1.73, 1.73, 12.17], [3.46, -0.0, 12.17], [3.46, 3.46, 14.61], [1.73, 1.73, 14.61], [1.73, 1.73, 17.05], [-0.0, 3.46, 17.05], [0.0, 0.0, 19.5], [1.73, 1.73, 19.5], [1.73, 1.73, 21.94], [3.46, -0.0, 21.94], [0.0, 0.0, 24.38], [1.73, 1.73, 24.38], [1.73, 1.7, 26.83], [6.91, 3.46, 26.88], [6.9, 0.0, 29.24], [1.66, 1.63, 29.2], [1.73, 5.18, 7.33], [3.45, 6.91, 7.37], [0.0, 3.46, 9.71], [1.72, 5.18, 9.7], [1.73, 5.18, 12.17], [3.46, 3.46, 12.17], [3.46, 6.91, 14.61], [1.73, 5.18, 14.61], [1.73, 5.18, 17.05], [-0.0, 6.91, 17.05], [-0.0, 3.46, 19.5], [1.73, 5.18, 19.5], [1.73, 5.18, 21.94], [3.46, 3.46, 21.94], [-0.0, 3.46, 24.38], [1.73, 5.18, 24.38], [1.76, 5.18, 26.83], [6.91, 6.91, 26.85], [0.01, 3.45, 29.14], [1.83, 5.11, 29.22], [5.18, 1.73, 7.33], [6.91, 3.45, 7.37], [3.46, 0.0, 9.71], [5.18, 1.73, 9.7], [5.18, 1.73, 12.17], [6.91, -0.0, 12.17], [6.91, 3.46, 14.61], [5.18, 1.73, 14.61], [5.18, 1.73, 17.05], [3.46, 3.46, 17.05], [3.46, -0.0, 19.5], [5.18, 1.73, 19.5], [5.18, 1.73, 21.94], [6.91, -0.0, 21.94], [3.46, -0.0, 24.38], [5.18, 1.73, 24.38], [5.16, 1.73, 26.84], [3.45, 3.46, 26.85], [3.45, 6.91, 29.23], [5.08, 1.78, 29.21], [5.18, 5.18, 7.33], [6.91, 6.91, 7.37], [3.46, 3.46, 9.71], [5.18, 5.18, 9.7], [5.18, 5.18, 12.17], [6.91, 3.46, 12.17], [6.91, -0.0, 14.61], [5.18, 5.18, 14.61], [5.18, 5.18, 17.05], [3.46, -0.0, 17.05], [3.46, 3.46, 19.5], [5.18, 5.18, 19.5], [5.18, 5.18, 21.94], [6.91, 3.46, 21.94], [3.46, 3.46, 24.38], [5.18, 5.18, 24.38], [5.19, 5.21, 26.84], [3.45, 6.91, 26.8], [3.47, 3.46, 29.24], [5.24, 5.28, 29.21], [0.78, 5.36, 42.79], [1.48, 0.53, 43.07], [1.46, 0.53, 40.86], [0.77, 5.36, 40.66], [0.77, 5.37, 38.49], [1.46, 0.53, 38.49], [1.44, 0.72, 36.39], [0.65, 5.61, 36.21], [0.67, 5.47, 33.96], [1.35, 0.64, 34.11], [1.49, 0.97, 31.87], [0.51, 5.57, 31.75], [2.17, 2.6, 42.79], [2.86, 4.67, 43.07], [2.85, 4.67, 40.86], [2.15, 2.6, 40.66], [2.15, 2.6, 38.49], [2.85, 4.68, 38.49], [2.69, 4.89, 36.39], [2.0, 2.82, 36.22], [2.04, 2.74, 33.96], [2.77, 4.81, 34.1], [2.45, 4.95, 31.85], [2.11, 2.91, 31.76], [4.93, 3.98, 42.79], [5.62, 6.05, 43.07], [5.61, 6.05, 40.86], [4.92, 3.98, 40.66], [4.92, 3.98, 38.49], [5.61, 6.06, 38.49], [5.47, 6.16, 36.39], [4.72, 4.1, 36.21], [4.84, 4.12, 33.95], [5.51, 6.21, 34.11], [5.38, 5.92, 31.86], [4.75, 3.97, 31.75], [6.31, 1.22, 42.79], [0.09, 3.29, 43.07], [0.08, 3.29, 40.86], [6.3, 1.22, 40.66], [6.3, 1.22, 38.49], [0.08, 3.29, 38.49], [6.84, 3.55, 36.41], [6.19, 1.38, 36.25], [6.19, 1.36, 33.97], [6.89, 3.41, 34.24], [6.88, 3.44, 32.15], [6.36, 1.31, 31.76], [3.55, 6.75, 42.79], [4.24, 1.91, 43.07], [4.23, 1.91, 40.86], [3.54, 6.75, 40.66], [3.54, 6.75, 38.49], [4.23, 1.91, 38.49], [4.05, 2.02, 36.39], [3.46, 6.88, 36.12], [3.44, 6.89, 33.82], [4.1, 2.06, 34.11], [4.42, 1.93, 31.87], [3.44, 6.9, 31.61]], "relaxed_positions_A": [[1.73, 1.73, 7.33], [3.45, 3.45, 7.37], [0.0, 0.0, 9.71], [1.72, 1.73, 9.7], [1.73, 1.73, 12.17], [3.46, 0.0, 12.17], [3.46, 3.46, 14.61], [1.73, 1.73, 14.61], [1.73, 1.73, 17.05], [0.0, 3.46, 17.05], [0.0, 0.0, 19.5], [1.73, 1.73, 19.5], [1.73, 1.73, 21.94], [3.46, 0.0, 21.94], [0.0, 0.0, 24.38], [1.73, 1.73, 24.38], [1.74, 1.7, 26.83], [6.92, 3.45, 26.89], [6.91, -0.02, 29.25], [1.66, 1.61, 29.2], [1.73, 5.18, 7.33], [3.45, 6.91, 7.37], [0.0, 3.46, 9.71], [1.72, 5.18, 9.7], [1.73, 5.18, 12.17], [3.46, 3.46, 12.17], [3.46, 6.91, 14.61], [1.73, 5.18, 14.61], [1.73, 5.18, 17.05], [0.0, 6.91, 17.05], [0.0, 3.46, 19.5], [1.73, 5.18, 19.5], [1.73, 5.18, 21.94], [3.46, 3.46, 21.94], [0.0, 3.46, 24.38], [1.73, 5.18, 24.38], [1.76, 5.19, 26.83], [6.91, 6.91, 26.83], [0.03, 3.43, 29.13], [1.83, 5.12, 29.2], [5.18, 1.73, 7.33], [6.91, 3.45, 7.37], [3.46, 0.0, 9.71], [5.18, 1.73, 9.7], [5.18, 1.73, 12.17], [6.91, 0.0, 12.17], [6.91, 3.46, 14.61], [5.18, 1.73, 14.61], [5.18, 1.73, 17.05], [3.46, 3.46, 17.05], [3.46, 0.0, 19.5], [5.18, 1.73, 19.5], [5.18, 1.73, 21.94], [6.91, 0.0, 21.94], [3.46, 0.0, 24.38], [5.18, 1.73, 24.38], [5.16, 1.72, 26.82], [3.46, 3.46, 26.83], [3.45, 6.92, 29.22], [5.08, 1.79, 29.19], [5.18, 5.18, 7.33], [6.91, 6.91, 7.37], [3.46, 3.46, 9.71], [5.18, 5.18, 9.7], [5.18, 5.18, 12.17], [6.91, 3.46, 12.17], [6.91, 0.0, 14.61], [5.18, 5.18, 14.61], [5.18, 5.18, 17.05], [3.46, 0.0, 17.05], [3.46, 3.46, 19.5], [5.18, 5.18, 19.5], [5.18, 5.18, 21.94], [6.91, 3.46, 21.94], [3.46, 3.46, 24.38], [5.18, 5.18, 24.38], [5.18, 5.21, 26.82], [3.46, 6.91, 26.8], [3.49, 3.48, 29.26], [5.24, 5.28, 29.19], [0.7, 5.52, 42.75], [1.39, 0.68, 43.03], [1.38, 0.68, 40.82], [0.68, 5.52, 40.62], [0.68, 5.52, 38.45], [1.37, 0.69, 38.45], [1.51, 0.78, 36.31], [0.73, 5.66, 36.18], [0.61, 5.46, 33.93], [1.25, 0.62, 34.11], [1.48, 0.92, 31.9], [0.5, 5.67, 31.72], [2.08, 2.76, 42.75], [2.77, 4.83, 43.03], [2.76, 4.83, 40.82], [2.07, 2.76, 40.62], [2.06, 2.76, 38.45], [2.76, 4.83, 38.45], [2.69, 4.87, 36.27], [1.94, 2.88, 36.2], [2.1, 2.65, 33.92], [2.76, 4.82, 34.05], [2.46, 4.98, 31.88], [2.07, 2.94, 31.76], [4.84, 4.14, 42.75], [5.53, 6.21, 43.03], [5.52, 6.21, 40.82], [4.83, 4.14, 40.62], [4.83, 4.14, 38.45], [5.52, 6.21, 38.45], [5.56, 6.05, 36.33], [4.67, 4.04, 36.2], [4.93, 4.19, 33.95], [5.47, 6.3, 34.09], [5.38, 6.01, 31.89], [4.67, 4.04, 31.76], [6.22, 1.37, 42.75], [0.01, 3.45, 43.03], [-0.01, 3.45, 40.82], [6.21, 1.37, 40.62], [6.21, 1.38, 38.45], [-0.01, 3.45, 38.45], [6.77, 3.62, 36.33], [6.18, 1.38, 36.3], [6.11, 1.41, 33.98], [6.98, 3.37, 34.2], [6.81, 3.53, 32.11], [6.3, 1.36, 31.82], [3.46, 6.9, 42.75], [4.15, 2.07, 43.03], [4.14, 2.07, 40.82], [3.45, 6.9, 40.62], [3.45, 6.91, 38.45], [4.14, 2.07, 38.45], [3.94, 1.97, 36.34], [3.52, 6.82, 36.14], [3.38, 6.97, 33.85], [4.11, 2.16, 34.12], [4.26, 1.97, 31.92], [3.44, 6.89, 31.6]], "largest_force_eV_per_A": 0.071}, "notes_on_the_results": {"warnings": ["The Fermi level has reached r²SCAN's own conduction band, whose carriers hold it back, so the barriers are less sure. The edges are read just behind the relaxed atoms.", "A negative barrier's size isn't reliable, since the edges were corrected after the charge had settled, and the k-mesh misses the band's extremum. It means that there is little or no barrier, and that the other is about the gap."]}, "run_times": ["structure search with the learned potential PET-MAD and D3 (140 atoms): 131 s on 16 vCPUs (Intel Xeon).", "r²SCAN+rVV10 potentials and edges of a bulk crystal in our DFT code (2 atoms): 4 s on 16 vCPUs (AMD EPYC).", "HSE06 band edges of a bulk crystal in our DFT code (2 atoms): 5 s on 16 vCPUs (AMD EPYC).", "r²SCAN+rVV10 relaxation of a slab in our DFT code, 4 runs (60 to 140 atoms): 32 to 714 s each on 16 vCPUs (Intel Xeon).", "r²SCAN+rVV10 single point of a slab in our DFT code (140 atoms): 380 s on 60 vCPUs (Intel Xeon).", "r²SCAN+rVV10 single point of a slab in our DFT code, 2 runs (60 to 80 atoms): 84 to 143 s each on 16 vCPUs (Intel Xeon)."]}